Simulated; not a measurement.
{"formula": "BeP2", "space_group": "P2_1/c", "property": "infrared spectrum", "method": {"name": "r²SCAN, from the harmonic vibrations at Γ and the Born charges", "program": "dft", "known_error": "In our tests of r²SCAN on 200 measured infrared and Raman lines of 41 crystals, half of the frequencies were within 1.6% and nine in ten within 7%, soft ones worst, but no intensity was compared with a measurement."}, "notes": ["By symmetry, the optical modes are 18Ag + 18Bg, seen in Raman spectra alone; and 17Au + 16Bu, seen in infrared spectra alone.", "Only a few kinds of bond are examined in naming a mode's motion, so it may also stretch others.", "The lines are at their harmonic, transverse frequencies. Stability away from Γ wasn't calculated. Intensities are areas, averaged over directions and for a mole of the formula as it's written. A relative one has the largest as 100, and is null where symmetry forbids the line. Brackets give the direction of the field that is absorbed. Only the main shares of the kinetic energy are given.", "The remaining notes are on the crystal's structure and ground state.", "The gap in r²SCAN is typically 20 to 30% too narrow, by our tests."], "values": {"infrared_active_lines": 33, "strongest_line_cm-1": 617, "its_intensity_km_per_mol": 81.4, "total_intensity_km_per_mol": 280, "highest_polar_longitudinal_frequency_cm-1": 665, "lines": [{"frequency_cm-1": 136, "symmetry": "Ag", "relative_intensity": null, "raman_active": true, "kinetic_energy": "P 96%"}, {"frequency_cm-1": 141, "symmetry": "Bg", "relative_intensity": null, "raman_active": true, "kinetic_energy": "P 94%"}, {"frequency_cm-1": 153, "symmetry": "Ag", "relative_intensity": null, "raman_active": true, "kinetic_energy": "P 93%"}, {"frequency_cm-1": 158, "symmetry": "Bu (⊥ b)", "relative_intensity": 0, "raman_active": false, "kinetic_energy": "P 96%"}, {"frequency_cm-1": 164, "symmetry": "Bg", "relative_intensity": null, "raman_active": true, "kinetic_energy": "P 99%"}, {"frequency_cm-1": 167, "symmetry": "Au (∥ b)", "relative_intensity": 0, "raman_active": false, "kinetic_energy": "P 95%"}, {"frequency_cm-1": 179, "symmetry": "Au (∥ b)", "relative_intensity": 0, "raman_active": false, "kinetic_energy": "P 92%"}, {"frequency_cm-1": 179, "symmetry": "Ag", "relative_intensity": null, "raman_active": true, "kinetic_energy": "P 79%, Be 21%"}, {"frequency_cm-1": 182, "symmetry": "Bg", "relative_intensity": null, "raman_active": true, "kinetic_energy": "P 92%"}, {"frequency_cm-1": 190, "symmetry": "Bg", "relative_intensity": null, "raman_active": true, "kinetic_energy": "P 88%"}, {"frequency_cm-1": 193, "symmetry": "Ag", "relative_intensity": null, "raman_active": true, "kinetic_energy": "P 86%"}, {"frequency_cm-1": 195, "symmetry": "Bu (⊥ b)", "relative_intensity": 0, "raman_active": false, "kinetic_energy": "P 82%, Be 18%"}, {"frequency_cm-1": 211, "symmetry": "Au (∥ b)", "relative_intensity": 0, "raman_active": false, "kinetic_energy": "P 88%"}, {"frequency_cm-1": 227, "symmetry": "Bg", "relative_intensity": null, "raman_active": true, "kinetic_energy": "P 84%, Be 16%"}, {"frequency_cm-1": 228, "symmetry": "Ag", "relative_intensity": null, "raman_active": true, "kinetic_energy": "P 92%"}, {"frequency_cm-1": 241, "symmetry": "Ag", "relative_intensity": null, "raman_active": true, "kinetic_energy": "P 84%, Be 16%"}, {"frequency_cm-1": 243, "symmetry": "Bu (⊥ b)", "relative_intensity": 0, "raman_active": false, "kinetic_energy": "P 86%"}, {"frequency_cm-1": 256, "symmetry": "Au (∥ b)", "relative_intensity": 0, "raman_active": false, "kinetic_energy": "P 85%, Be 15%"}, {"frequency_cm-1": 267, "symmetry": "Bu (⊥ b)", "relative_intensity": 2, "raman_active": false, "kinetic_energy": "P 89%"}, {"frequency_cm-1": 269, "symmetry": "Ag", "relative_intensity": null, "raman_active": true, "kinetic_energy": "P 81%, Be 19%"}, {"frequency_cm-1": 270, "symmetry": "Bg", "relative_intensity": null, "raman_active": true, "kinetic_energy": "P 79%, Be 21%"}, {"frequency_cm-1": 273, "symmetry": "Au (∥ b)", "relative_intensity": 0, "raman_active": false, "kinetic_energy": "P 80%, Be 20%"}, {"frequency_cm-1": 295, "symmetry": "Ag", "relative_intensity": null, "raman_active": true, "kinetic_energy": "P 81%, Be 19%"}, {"frequency_cm-1": 301, "symmetry": "Au (∥ b)", "relative_intensity": 0, "raman_active": false, "kinetic_energy": "P 89%"}, {"frequency_cm-1": 332, "symmetry": "Bu (⊥ b)", "relative_intensity": 0, "raman_active": false, "kinetic_energy": "P 89%"}, {"frequency_cm-1": 333, "symmetry": "Bg", "relative_intensity": null, "raman_active": true, "kinetic_energy": "P 94%"}, {"frequency_cm-1": 353, "symmetry": "Bu (⊥ b)", "relative_intensity": 8, "raman_active": false, "kinetic_energy": "P 95%"}, {"frequency_cm-1": 370, "symmetry": "Bg", "relative_intensity": null, "raman_active": true, "kinetic_energy": "P 89%"}, {"frequency_cm-1": 381, "symmetry": "Au (∥ b)", "relative_intensity": 2, "raman_active": false, "kinetic_energy": "P 91%"}, {"frequency_cm-1": 411, "symmetry": "Bg", "relative_intensity": null, "raman_active": true, "kinetic_energy": "P 90%", "motion": "stretches P–P"}, {"frequency_cm-1": 419, "symmetry": "Bu (⊥ b)", "relative_intensity": 3, "raman_active": false, "kinetic_energy": "P 88%", "motion": "stretches P–P"}, {"frequency_cm-1": 423, "symmetry": "Ag", "relative_intensity": null, "raman_active": true, "kinetic_energy": "P 92%", "motion": "stretches P–P"}, {"frequency_cm-1": 435, "symmetry": "Au (∥ b)", "relative_intensity": 6, "raman_active": false, "kinetic_energy": "P 95%", "motion": "stretches P–P"}, {"frequency_cm-1": 442, "symmetry": "Bg", "relative_intensity": null, "raman_active": true, "kinetic_energy": "P 91%", "motion": "stretches P–P"}, {"frequency_cm-1": 446, "symmetry": "Ag", "relative_intensity": null, "raman_active": true, "kinetic_energy": "P 95%", "motion": "stretches P–P"}, {"frequency_cm-1": 449, "symmetry": "Bu (⊥ b)", "relative_intensity": 0, "raman_active": false, "kinetic_energy": "P 99%", "motion": "stretches P–P"}, {"frequency_cm-1": 453, "symmetry": "Au (∥ b)", "relative_intensity": 0, "raman_active": false, "kinetic_energy": "P 95%", "motion": "stretches P–P"}, {"frequency_cm-1": 457, "symmetry": "Bg", "relative_intensity": null, "raman_active": true, "kinetic_energy": "P 92%", "motion": "stretches P–P"}, {"frequency_cm-1": 457, "symmetry": "Au (∥ b)", "relative_intensity": 0, "raman_active": false, "kinetic_energy": "P 95%", "motion": "stretches P–P"}, {"frequency_cm-1": 458, "symmetry": "Ag", "relative_intensity": null, "raman_active": true, "kinetic_energy": "P 97%", "motion": "stretches P–P"}, {"frequency_cm-1": 463, "symmetry": "Ag", "relative_intensity": null, "raman_active": true, "kinetic_energy": "P 94%", "motion": "stretches P–P"}, {"frequency_cm-1": 463, "symmetry": "Bu (⊥ b)", "relative_intensity": 3, "raman_active": false, "kinetic_energy": "P 97%", "motion": "stretches P–P"}, {"frequency_cm-1": 466, "symmetry": "Bg", "relative_intensity": null, "raman_active": true, "kinetic_energy": "P 91%", "motion": "stretches P–P"}, {"frequency_cm-1": 468, "symmetry": "Au (∥ b)", "relative_intensity": 2, "raman_active": false, "kinetic_energy": "P 96%", "motion": "stretches P–P"}, {"frequency_cm-1": 478, "symmetry": "Bu (⊥ b)", "relative_intensity": 0, "raman_active": false, "kinetic_energy": "P 88%", "motion": "stretches P–P"}, {"frequency_cm-1": 506, "symmetry": "Bg", "relative_intensity": null, "raman_active": true, "kinetic_energy": "Be 85%, P 15%", "motion": "stretches Be–P"}, {"frequency_cm-1": 525, "symmetry": "Bu (⊥ b)", "relative_intensity": 3, "raman_active": false, "kinetic_energy": "Be 69%, P 31%", "motion": "stretches Be–P"}, {"frequency_cm-1": 535, "symmetry": "Ag", "relative_intensity": null, "raman_active": true, "kinetic_energy": "Be 72%, P 28%", "motion": "stretches Be–P"}, {"frequency_cm-1": 540, "symmetry": "Au (∥ b)", "relative_intensity": 6, "raman_active": false, "kinetic_energy": "Be 75%, P 25%", "motion": "stretches Be–P"}, {"frequency_cm-1": 553, "symmetry": "Ag", "relative_intensity": null, "raman_active": true, "kinetic_energy": "Be 85%", "motion": "stretches Be–P"}, {"frequency_cm-1": 554, "symmetry": "Bu (⊥ b)", "relative_intensity": 24, "raman_active": false, "kinetic_energy": "Be 87%", "motion": "stretches Be–P"}, {"frequency_cm-1": 555, "symmetry": "Au (∥ b)", "relative_intensity": 0, "raman_active": false, "kinetic_energy": "Be 86%", "motion": "stretches Be–P"}, {"frequency_cm-1": 557, "symmetry": "Bg", "relative_intensity": null, "raman_active": true, "kinetic_energy": "Be 79%, P 21%", "motion": "stretches Be–P"}, {"frequency_cm-1": 589, "symmetry": "Au (∥ b)", "relative_intensity": 9, "raman_active": false, "kinetic_energy": "Be 78%, P 22%", "motion": "stretches Be–P"}, {"frequency_cm-1": 590, "symmetry": "Bg", "relative_intensity": null, "raman_active": true, "kinetic_energy": "Be 75%, P 25%", "motion": "stretches Be–P"}, {"frequency_cm-1": 602, "symmetry": "Bu (⊥ b)", "relative_intensity": 6, "raman_active": false, "kinetic_energy": "Be 85%, P 15%", "motion": "stretches Be–P"}, {"frequency_cm-1": 604, "symmetry": "Au (∥ b)", "relative_intensity": 56, "raman_active": false, "kinetic_energy": "Be 79%, P 21%", "motion": "stretches Be–P"}, {"frequency_cm-1": 607, "symmetry": "Ag", "relative_intensity": null, "raman_active": true, "kinetic_energy": "Be 83%, P 17%", "motion": "stretches Be–P"}, {"frequency_cm-1": 608, "symmetry": "Au (∥ b)", "relative_intensity": 54, "raman_active": false, "kinetic_energy": "Be 84%, P 16%", "motion": "stretches Be–P"}, {"frequency_cm-1": 609, "symmetry": "Ag", "relative_intensity": null, "raman_active": true, "kinetic_energy": "Be 79%, P 21%", "motion": "stretches Be–P"}, {"frequency_cm-1": 611, "symmetry": "Bu (⊥ b)", "relative_intensity": 10, "raman_active": false, "kinetic_energy": "Be 83%, P 17%", "motion": "stretches Be–P"}, {"frequency_cm-1": 613, "symmetry": "Bg", "relative_intensity": null, "raman_active": true, "kinetic_energy": "Be 78%, P 22%", "motion": "stretches Be–P"}, {"frequency_cm-1": 617, "symmetry": "Bu (⊥ b)", "relative_intensity": 100, "raman_active": false, "kinetic_energy": "Be 84%, P 16%", "motion": "stretches Be–P"}, {"frequency_cm-1": 621, "symmetry": "Ag", "relative_intensity": null, "raman_active": true, "kinetic_energy": "Be 74%, P 26%", "motion": "stretches Be–P"}, {"frequency_cm-1": 622, "symmetry": "Bg", "relative_intensity": null, "raman_active": true, "kinetic_energy": "Be 82%, P 18%", "motion": "stretches Be–P"}, {"frequency_cm-1": 641, "symmetry": "Bg", "relative_intensity": null, "raman_active": true, "kinetic_energy": "Be 85%, P 15%", "motion": "stretches Be–P"}, {"frequency_cm-1": 644, "symmetry": "Au (∥ b)", "relative_intensity": 4, "raman_active": false, "kinetic_energy": "Be 87%", "motion": "stretches Be–P"}, {"frequency_cm-1": 662, "symmetry": "Bu (⊥ b)", "relative_intensity": 41, "raman_active": false, "kinetic_energy": "Be 78%, P 22%", "motion": "stretches Be–P"}, {"frequency_cm-1": 663, "symmetry": "Ag", "relative_intensity": null, "raman_active": true, "kinetic_energy": "Be 77%, P 23%", "motion": "stretches Be–P"}]}, "structure": {"cell": {"a": 8.202, "b": 6.884, "c": 7.078, "beta": 102.45}, "sites": [["Be", "4e", 0.0906, 0.2495, 0.3974], ["Be", "4e", 0.3876, 0.5944, 0.2224], ["P", "4e", 0.057, 0.7464, 0.8894], ["P", "4e", 0.2367, 0.5129, 0.4303], ["P", "4e", 0.24, 0.5105, 0.9386], ["P", "4e", 0.3889, 0.5808, 0.7213]], "relaxed_in": "r²SCAN", "starting_structure": "a guess, made by putting other elements into another crystal's structure, and relaxing or resizing it with learned potentials"}, "ground_state": {"method": "r²SCAN", "program": "dft", "energy_above_hull_meV_per_atom": 0, "magnetic_order": "none"}, "notes_on_the_results": {"notes": ["The Born charges, as means over directions and each element's atoms, are 0.80 for Be and −0.40 for P. A line's dipole needn't follow from the mean Born charges, since their principal values run from 0.47 to 1.30 for Be and from −0.89 to 0.07 for P."]}, "run_times": {"this_property": ["r²SCAN DFPT Γ-point phonons, permittivity and Born charges with their ground state (24 atoms, 60 k-points, 280-point k-mesh for the density and further k-points of its own for the field's response): 3.1 min on 16 vCPUs (AMD EPYC)."]}}